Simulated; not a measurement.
{"material": "Fm-3m NiSi₂(110) on Cmce BaB₂Se₆(001)", "family": "metals on semiconductors and insulators", "design": {"substrate": "BaB2Se6", "film": "NiSi2", "fit": 1}, "method": "One abrupt interface between two stoichiometric slabs in vacuum, at 0 K, with the film strained to the substrate. Indices are on the axes of each space group's standard setting. Each crystal was relaxed beforehand in r²SCAN+rVV10 in VASP. The learned potential PET-MAD ranked its faces and endings, and with D3 chose the arrangement, and but for magnetic metals and some other magnets set the film's thinning and inner displacements and each slab's far face, which DFT holds as they are. r²SCAN+rVV10 in our DFT code (PAW, 480 eV, dipole correction) relaxed up to 6 Å on each side of the interface, and the same atoms of each slab alone, for up to three pairs of endings. The values are those of the pair with the highest work of separation less the cost of its two cuts, which is the potential's less what the bare slabs gain in DFT. Band edges are those of the unstrained bulk crystals in HSE06, plus any spin–orbit shift from r²SCAN in VASP, lined up by the atoms' potentials in each slab's middle, and followed to the interface along any field there.", "check_against_measurements": {"summary": "The barriers were compared with published measurements on 249 pairs, whatever face was measured and with a pair's two barriers related by its measured gap, and were 0.45 eV off for electrons and 0.53 for holes (root mean square), with the largest misses on wide gaps. Their differences between two substrates under one metal beat predicting none, though for electrons only narrowly without the gaps of over 5 eV, but those between two metals on one substrate didn't: they were 0.44 eV off against 0.38, though 70% of those measured at 0.2 eV or more had the right sign. The works were compared with those of 62 pairs, mostly from liquid drops on ceramics or glass and then raised by 28% (the median by which the solid metals' calculated surface energies exceed their liquids' measured surface tensions), and were 0.76 J/m² too high on average, most of all on nitrides, SiC and diamond, and their differences were worse than predicting none (1.04 against 0.54 J/m²). The dipole is unchecked. Where two metals' barriers were calculated to differ by 0.65 eV or more, the measured difference was typically a third of that, so a ranking of metals is the calculation's, and may not hold in real contacts. The 25 electron barriers that were calculated at 0.6 eV or less, with 1.5 eV or more for holes, were 0.5 eV too low on average. About a fifth of the library was added after this comparison: most of its magnets, ordered alloys and semimetals, every crystal of over 24 atoms, and those with Pr, Nd or a noble gas. Eleven electron barriers with those metals, seven of them Cr's, were then 0.77 eV off, or 0.43 without Cr on BN, which was 2.2 eV too low. Three more were stopped unfinished.", "properties": {"electron barrier": {"bar": "missed, with an error in a change of substrate of 0.63 eV, against a bar of 0.40 and 1.31 for predicting no change", "least_change_taken_as_resolved": "0.65 eV"}, "hole barrier": {"bar": "missed, with an error in a change of substrate of 0.80 eV, against a bar of 0.40 and 1.71 for predicting no change", "least_change_taken_as_resolved": "0.8 eV"}}, "failed": {"a barrier's change between two metals on one substrate": "an error of 0.44 eV, against a bar of 0.40 and 0.38 for predicting no change", "work of separation": "an error in a change of 1.04 J/m², against a bar of 0.45 and 0.54 for predicting no change"}}, "known_limit": "Against measurements of liquid metals on crystals with a gap, this method's works of separation did worse than predicting no change. They are those of ideal, clean faces, and can be many times the measured ones, above all on diamond, SiC and nitrides.", "warnings": ["Nothing tests how far the two crystals would react in time, or whether this interface could be grown. Other faces, endings or oxygen contents can give very different values."], "caution": "Some of these results are doubtful; see the notes after them.", "substrate": {"formula": "BaB2Se6", "space_group": "Cmce", "lattice_lengths_A": [11.283, 7.697, 10.299], "face": "(001)", "cells_in_the_ending": 1, "outer_planes_before_relaxing": "Se, Se₂ at 0.5 Å, BaB₂ at 1.4 Å, Se₂ at 2.4 Å", "on_the_relaxed_bare_face": "each element's outermost atom lies at a depth of 0.0 Å for Se, 1.4 Å for B and 1.7 Å for Ba", "hse06_gap_eV": 2.59, "r2scan_rvv10_gap_without_spin_orbit_coupling_eV": 1.95, "spin_orbit_coupling_included": true, "bare_ionisation_energy_eV": 6.03, "bare_electron_affinity_eV": 3.44}, "film": {"formula": "NiSi2", "space_group": "Fm-3m", "lattice_lengths_A": [5.375, 5.375, 5.375], "face": "(110)", "cells_in_the_ending": 1, "outer_planes_before_relaxing": "NiSi₂, NiSi₂ at 1.9 Å", "on_the_relaxed_bare_face": "each element's outermost atom lies at a depth of 0.0 Å for Si and 0.1 Å for Ni", "note": "The lattice lengths are the unstrained crystal's, and the bare levels the strained film's.", "bare_work_function_eV": 4.93}, "fit": "2 cells of NiSi₂(110) on 1 of BaB₂Se₆(001), with [1-12] along [1-10], in 43.4 Å² and 78 atoms; the film is strained by +5.0% and +1.3% in the plane and −2.0% along its normal", "values": {"electron_barrier_eV": 1.25, "hole_barrier_eV": 1.34, "work_of_separation_J_per_m2": 0.61, "shortest_distance_across_A": 2.33, "interface_dipole_eV": 0.24}, "standard_errors": {}, "definitions": {"electron_barrier_eV": "The substrate's conduction edge less the Fermi level.", "hole_barrier_eV": "The Fermi level less the substrate's valence edge.", "work_of_separation_J_per_m2": "The energy to part the interface into two relaxed slabs, with the film still strained.", "shortest_distance_across_A": "The shortest distance between an atom of the substrate and one of the film.", "interface_dipole_eV": "How far joining raises the film's levels against the substrate's, from where a common vacuum level puts them."}, "search": ["the learned potential PET-MAD, with D3's dispersion, relaxed 32 placings, and has a work of separation of 0.58 J/m² for this one", "BaB₂Se₆ ends, before relaxing and in one cell of its face, in Se, Se₂ at 0.5 Å, BaB₂ at 1.4 Å, Se₂ at 2.4 Å", "NiSi₂ ends, before relaxing and in one cell of its face, in NiSi₂, NiSi₂ at 1.9 Å"], "other_endings": [], "bonding": "shortest distance across 2.33 Å (Si–Se, the film's atom first); contacts within 1.17 times their covalent radii and 0.7 Å of both atoms' shortest: Si–Se 6.9 per nm² at 2.33–2.38 Å, Ni–Se 4.6 per nm² at 2.44–2.49 Å", "structure": {"cell_A": [[6.829, 0.0, 0.0], [2.492, 6.359, 0.0], [0.0, 0.0, 44.8]], "symbols": "Se Se Se Ba B B Se Se Se Se Se Se Ba B B Se Se Se Se Se Se Ba B B Se Se Se Se Se Se Ba B B Se Se Se Ni Si Si Ni Si Si Ni Si Si Ni Si Si Ni Si Si Ni Si Si Ni Si Si Ni Si Si Ni Si Si Ni Si Si Ni Si Si Ni Si Si Ni Si Si Ni Si Si", "substrate_atoms": 36, "positions_from_the_learned_potential_A": [[4.14, 3.94, 6.56], [3.72, 0.76, 6.93], [7.25, 3.17, 6.92], [6.81, 0.02, 8.3], [5.67, 3.95, 7.93], [3.57, 2.52, 7.93], [5.94, 5.74, 8.86], [1.8, 2.91, 8.85], [4.98, 2.71, 9.46], [2.93, 5.71, 11.69], [1.15, 2.51, 12.15], [6.57, 6.2, 12.15], [4.66, 3.18, 13.13], [8.26, 5.64, 13.13], [1.06, 0.72, 13.13], [8.17, 3.85, 14.1], [2.75, 0.15, 14.1], [6.39, 0.64, 14.57], [4.22, 3.82, 16.84], [3.51, 0.67, 17.3], [7.41, 3.33, 17.3], [0.0, 0.0, 18.28], [5.72, 3.9, 18.28], [3.6, 2.46, 18.28], [5.81, 5.69, 19.25], [1.91, 3.02, 19.25], [5.1, 2.54, 19.72], [2.21, 3.76, 24.12], [6.86, 0.31, 22.2], [5.92, 4.37, 22.47], [3.36, 1.22, 22.24], [7.01, 4.34, 24.09], [2.44, 5.79, 23.98], [5.88, 3.18, 25.41], [1.38, 0.47, 25.13], [7.42, 6.27, 24.84], [7.26, 3.61, 38.1], [7.4, 6.04, 38.24], [7.12, 1.19, 38.24], [6.02, 0.43, 36.23], [3.89, 5.97, 36.39], [8.47, 4.43, 36.39], [7.27, 3.61, 34.5], [7.3, 5.97, 34.49], [7.23, 1.26, 34.49], [6.02, 0.43, 32.65], [3.91, 5.98, 32.65], [8.45, 4.42, 32.65], [7.27, 3.61, 30.83], [7.32, 5.98, 30.78], [7.2, 1.23, 30.79], [6.0, 0.42, 28.88], [3.87, 5.98, 29.0], [8.5, 4.4, 28.97], [7.27, 3.51, 27.36], [7.26, 5.85, 27.16], [0.52, 1.27, 27.17], [2.6, 0.43, 38.1], [2.74, 2.86, 38.24], [4.95, 4.36, 38.24], [3.85, 3.61, 36.23], [6.06, 2.79, 36.39], [3.81, 1.25, 36.39], [2.6, 0.43, 34.5], [2.64, 2.79, 34.49], [5.06, 4.44, 34.49], [3.85, 3.61, 32.65], [6.08, 2.8, 32.65], [3.79, 1.24, 32.65], [2.61, 0.43, 30.82], [2.65, 2.79, 30.81], [5.04, 4.42, 30.81], [3.84, 3.62, 28.97], [6.01, 2.78, 29.05], [3.79, 1.26, 28.93], [2.64, 0.35, 27.25], [2.64, 2.8, 27.04], [5.11, 4.43, 27.21]], "relaxed_positions_A": [[4.14, 3.94, 6.56], [3.72, 0.76, 6.93], [7.25, 3.17, 6.92], [6.81, 0.02, 8.3], [5.67, 3.95, 7.93], [3.57, 2.52, 7.93], [5.94, 5.74, 8.86], [1.8, 2.91, 8.85], [4.98, 2.71, 9.46], [2.93, 5.71, 11.69], [1.15, 2.51, 12.15], [6.57, 6.2, 12.15], [4.66, 3.18, 13.13], [8.26, 5.64, 13.13], [1.06, 0.72, 13.13], [8.17, 3.85, 14.1], [2.75, 0.15, 14.1], [6.39, 0.64, 14.57], [4.22, 3.82, 16.84], [3.51, 0.67, 17.3], [7.41, 3.33, 17.3], [0.0, 0.0, 18.28], [5.72, 3.9, 18.28], [3.6, 2.46, 18.28], [5.81, 5.69, 19.25], [1.91, 3.02, 19.25], [5.1, 2.54, 19.72], [2.2, 3.75, 24.06], [6.88, 0.34, 22.17], [5.89, 4.35, 22.44], [3.37, 1.22, 22.23], [6.99, 4.34, 24.06], [2.45, 5.79, 23.94], [5.86, 3.21, 25.39], [1.4, 0.44, 25.11], [7.42, 6.27, 24.81], [7.27, 3.61, 38.12], [7.42, 6.03, 38.26], [7.14, 1.18, 38.26], [6.03, 0.43, 36.25], [3.9, 5.96, 36.41], [8.48, 4.43, 36.41], [7.28, 3.61, 34.52], [7.32, 5.96, 34.51], [7.24, 1.25, 34.51], [6.03, 0.43, 32.67], [3.92, 5.98, 32.67], [8.47, 4.42, 32.68], [7.28, 3.61, 30.86], [7.35, 5.98, 30.78], [7.21, 1.23, 30.79], [6.01, 0.43, 28.88], [3.89, 5.99, 28.99], [8.49, 4.41, 28.98], [7.29, 3.52, 27.34], [7.29, 5.86, 27.14], [0.53, 1.27, 27.17], [2.61, 0.43, 38.12], [2.75, 2.85, 38.26], [4.97, 4.36, 38.26], [3.86, 3.61, 36.25], [6.07, 2.78, 36.41], [3.82, 1.25, 36.41], [2.62, 0.43, 34.52], [2.66, 2.78, 34.51], [5.07, 4.43, 34.51], [3.87, 3.61, 32.67], [6.09, 2.8, 32.67], [3.81, 1.24, 32.68], [2.63, 0.43, 30.83], [2.68, 2.8, 30.81], [5.05, 4.42, 30.81], [3.84, 3.63, 28.95], [6.03, 2.79, 29.04], [3.82, 1.27, 28.94], [2.66, 0.37, 27.25], [2.64, 2.79, 27.05], [5.16, 4.46, 27.23]], "largest_force_eV_per_A": 0.042}, "notes_on_the_results": {"warnings": ["The joined cell has rearranged, moving an atom of Se in BaB₂Se₆ by 2.9 Å, and another search could end elsewhere."]}, "run_times": ["structure search with the learned potential PET-MAD and D3 (78 atoms): 275 s on 16 vCPUs (AMD EPYC).", "r²SCAN+rVV10 potentials and edges of a bulk crystal in our DFT code (18 atoms): 7 s on 16 vCPUs (AMD EPYC).", "HSE06 band edges of a bulk crystal in our DFT code (18 atoms): 23 s on 16 vCPUs (Intel Xeon).", "r²SCAN+rVV10 relaxation of a slab in our DFT code, 3 runs (36 to 78 atoms): 46 to 465 s each on 16 vCPUs (AMD EPYC, Intel Xeon).", "r²SCAN+rVV10 single point of a slab in our DFT code, 3 runs (36 to 78 atoms): 33 to 227 s each on 16 vCPUs (AMD EPYC)."]}